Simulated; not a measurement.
{"formula": "CmSiO4", "space_group": "I4_1/amd", "property": "plasma frequency and Fermi velocity", "method": {"name": "r²SCAN", "program": "The DFT code and BoltzTraP2 26.3.1", "known_error": "In our tests on 28 metals, its plasma frequencies missed the measured ones by 13% in the median and were mostly too high, most of all in the magnets Fe and FeSn, at 1.7 and 2.6 times the measured."}, "notes": ["BoltzTraP2 interpolated the bands from 834 irreducible k-points. The sums over the Fermi surface are at 300 K, without spin–orbit coupling. The plasma frequency is Drude's, unscreened. All electrons are taken to have one mean free path λ, which isn't calculated. Correlations that make electrons heavier are left out.", "In reality an actinide's 5f bands are much changed by spin–orbit coupling and by correlation, which are left out, so these figures are only a rough guide wherever those bands reach the Fermi level.", "These are the figures of the magnetic order that is given, and can change much with that order.", "The remaining notes are on the crystal's structure and ground state.", "Nearly all the compounds of Cm from which the hull is built are copies of like elements' compounds, so a missing competing phase is likelier than usual.", "A partly filled 5f shell has several states in r²SCAN, and a calculation can end in one that is up to 0.1 eV per atom above the lowest, with another gap and another ranking of the magnetic orders.", "The ground state's moments on curium are the spins alone, without the orbital moments that spin–orbit coupling brings. The real moments on curium, and their order, may be quite different, or they may vanish.", "r²SCAN can choose the wrong magnetic order in a metal."], "caution": "The crystal's structure or ground state is in some doubt; see the notes after the results.", "structure": {"origin_choice": 2, "cell": {"a": 6.997, "c": 6.27}, "sites": [["Cm", "4a", 0, 0.75, 0.125], ["Si", "4b", 0, 0.25, 0.375], ["O", "16h", 0, 0.0718, 0.2081]], "relaxed_in": "r²SCAN", "starting_structure": "a guess, made by putting other elements into another crystal's structure, with its cell estimated from like compounds, by learned potentials and a fit to DFT's volumes"}, "values": {"plasma_frequency_eV": 0.96, "rms_fermi_velocity_1e5_m_per_s": 1.13, "resistivity_times_mean_free_path_1e-16_ohm_m2": 65.1, "lowest_plasma_frequency_eV": 0.92, "highest_plasma_frequency_eV": 0.98, "resistivity_times_mean_free_path_along_best_axis_1e-16_ohm_m2": 64.8, "resistivity_times_mean_free_path_along_worst_axis_1e-16_ohm_m2": 65.9, "spin_polarisation_of_current_percent": 100}, "ground_state": {"method": "r²SCAN", "program": "dft", "energy_above_hull_meV_per_atom": 101, "magnetic_order": "ferromagnetic"}, "notes_on_the_results": {"notes": ["The plasma frequency is 0.98 eV in the ab plane and 0.92 along c, with a root mean square of 0.96.", "The resistivity times λ is 64.8 × 10⁻¹⁶ Ω m² in the ab plane and 65.9 along c, with a harmonic mean of 65.1.", "The mean plasma frequency is 0.96 eV for the majority spin and 0.00 eV for the minority spin, which add in squares. In these sums the two spins have 0.35 and 0.00 states per eV and atom. With one relaxation time, the current's spin polarisation is 100%, in favour of the majority spin.", "The remaining notes are on the crystal's structure and ground state.", "r²SCAN puts the filled 5f levels of curium too high and the empty ones too low, which can close a gap, and then makes its magnetic order unreliable. Such salts are usually insulators, so the real crystal may well have a gap.", "Spin–orbit coupling takes the ground state's density of states at the Fermi level from 0.40 to 0.61 per eV per atom. So large a change may come from a sharp peak, and is then unreliable."]}, "run_times": {"this_property": ["r²SCAN single point with band energies, 8 runs (12 atoms, 576 k-points, spin-polarised): from 23 s (bands at 59 k-points) to 60 s (bands at 417 k-points) on 16 vCPUs (Intel Xeon), summing to 5.4 min.", "BoltzTraP2, band interpolation and Boltzmann transport, 4 runs (12 atoms, 10 bands): from 6 s (59 irreducible k-points) to 8 s (834 irreducible k-points) on 4 vCPUs (AMD EPYC), summing to 27 s.", "Together these used 89 vCPU-minutes."]}}